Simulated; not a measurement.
{"subject": "Diffusion of Ti along the Σ13 (431)[-111] symmetric tilt boundary of Mo (bcc)", "series": ["Solutes and the host's own atoms diffusing along the Σ13 (431)[-111] symmetric tilt boundary of Mo (bcc), in which the moving element changes", "Diffusion of Ti along grain boundaries of Mo (bcc), in which the boundary changes", "Diffusion of Ti along the Σ13 (431)[-111] symmetric tilt boundary of metals, in which the host changes"], "method": "Plane-wave PAW r²SCAN, at a cutoff of 450 eV, with no spin–orbit coupling, zero-point energy, tunnelling or entropy. The periodic cell has 160 sites and one defect, 10.3 Å from its images. Its size is fixed, as are the atoms at its second boundary, 12.6 Å away. The perfect crystal's cell has 128 sites, and meshes that are about as dense. A learned potential proposed the defect's forms and the hops between them, some of several atoms at once, within about 4.5 Å of the boundary. An optimiser of ours then relaxed on r²SCAN's forces the forms that might be lowest, and the forms and saddles of the lowest routes, aiming at 0.03 eV/Å, on 4 k-points and with a Gaussian smearing of 0.25 eV. Those runs had no spin. It passed by those of the host's hops that the potential, corrected by the case's DFT results, put about 0.3 eV or more under their route's top. Hops in which atoms pass from site to site in a ring round the cell were left out. Each relaxed hop was traced from end to end, in steps that move no atom by more than about 1 Å, so a short one may have no points but its ends and its top. No frequencies were calculated. Each energy is a single point on 24 k-points, with a search for lower electronic states, extrapolated from a smearing of 0.15 eV. There the program solves a few k-points and interpolates to the rest, and the search's trials take a coarser mesh. The other methods are such single points on r²SCAN's deciding structures, on 24 k-points, scaled to their own volume of Mo: PBEsol (330 eV, lengths × 0.9932) and RPBE (330 eV, lengths × 1.008). Lengths, charges and moments are r²SCAN's. A route is a chain of hops that carries Ti on without end, at least partly along the named direction, and its migration barrier is its highest point over that defect's lowest form. A guest and its vacancy or extra atom travel together, within about half the cell's width, so routes on which they part are left out. Each activation energy counts from the lowest state in its own cell, so where the boundary binds the mover it can have a higher one than the crystal and still carry more. An activation energy adds the cost of forming that defect from the lowest state of Ti in the same cell, with the host's atoms taken from or given to the perfect crystal.", "known_errors": "In random cases without a gap, a second search, twice as hard and on another potential, changed the easiest direction's value by 0.03 eV on average (2% of the mean value), and by over 0.1 eV in 4 of 32, and the other direction's by 0.02 eV on average (1% of the mean value), and by over 0.1 eV in 3 of 32. In tests, mostly of metals' grain boundaries, a new search in a cell of about twice the area changed the easiest direction's value by 0.15 eV on average (8% of the mean value), and by over 0.1 eV in 7 of 12, and the other direction's by 0.13 eV on average (6% of the mean value), and by over 0.1 eV in 3 of 11. One ordered boundary or interface at 0 K isn't a real one, which is more disordered and has many routes.", "lab_check": "This sort missed its lab check, of activation energies in metals. Differences between guests in one metal were off by 0.41 eV, or 148% of their measured size. Differences between metals' self-diffusion were off by 0.50 eV, or 54% of their measured size. Most guests' measurements are of the triple product, which includes segregation, and were compared with the route's top over the guest in the perfect crystal. The median of three of our higher-energy boundaries stood for a polycrystal. Each was taken in its easiest direction, though a real polycrystal needs the harder ones too.", "clean_boundary": {"method": "r²SCAN", "crystal": "bcc", "sigma": 13, "disorientation_deg": 27.8, "energy_J_m2": 1.931, "excess_volume_A": 0.25, "work_of_separation_J_m2": 4.53, "roomiest_hole_radius_A": 2.06, "roomiest_hole_radius_in_the_bulk_A": 1.76, "repeat_in_coincidence_cells": 1, "found_by": "A search of 2,399 trials on interatomic potentials, ranked by the learned PET-MAD, varied the grains' slide, the boundary's number of atoms and its repeat, at the crystal's composition. r²SCAN relaxed the lowest candidates, and this is the lowest of those that ended soundly, or the simplest that ties with it."}, "in_the_perfect_crystal": [{"defect": "Ti on a site", "searched": {"PET-MAD": {"starts": 5, "forms": 1}, "r²SCAN": {"forms": 1}}, "forms": [{"form": "A", "Ti": {"neighbours_A": {"Mo": [2.74, 2.74, 2.74, 2.74, 2.74, 2.74, 2.74, 2.74, 3.14, 3.14, 3.14, 3.14, 3.14, 3.14]}, "next_atom_beyond_those_A": 4.46, "Voronoi_volume_A3": 15.8, "from_the_nearest_Mo_site_A": 0.0, "Bader_charge_e": 1.2}, "over_the_lowest_form_eV": {"r²SCAN": 0.0}}], "lowest_form_over_the_lowest_state_of_Ti_here_eV": {"r²SCAN": 0.0, "PBEsol": 0.0, "RPBE": 0.0}}, {"defect": "Ti in place of Mo, with one Mo vacancy", "searched": {"PET-MAD": {"starts": 25, "forms": 8, "paths": 19}, "r²SCAN": {"forms": 7, "paths": 3}}, "forms": [{"form": "A", "Ti": {"neighbours_A": {"Mo": [2.74, 2.74, 2.74, 2.74, 2.74, 2.74, 2.75, 2.75, 3.14, 3.14, 3.14, 3.14, 3.15, 3.15]}, "next_atom_beyond_those_A": 4.46, "Voronoi_volume_A3": 15.8, "from_the_nearest_Mo_site_A": 0.0, "Bader_charge_e": 1.21}, "emptiest_Mo_site_before_it_was_emptied": {"neighbours_A": {"Mo": [2.73, 2.73, 2.73, 2.73, 2.73, 2.73, 2.73, 2.73, 3.15, 3.15, 3.15, 3.15, 3.15, 3.15]}, "next_atom_beyond_those_A": 4.46, "Voronoi_volume_A3": 15.6}, "nearest_atom_to_that_site_now_A": 2.71, "Ti_to_that_A": 6.86, "over_the_lowest_form_eV": {"r²SCAN": 0.0}}, {"form": "B", "Ti": {"neighbours_A": {"Mo": [2.74, 2.74, 2.74, 2.74, 2.74, 2.74, 2.74, 2.74, 3.14, 3.14, 3.14, 3.14, 3.17, 3.17]}, "next_atom_beyond_those_A": 4.46, "Voronoi_volume_A3": 15.8, "from_the_nearest_Mo_site_A": 0.0, "Bader_charge_e": 1.19}, "emptiest_Mo_site_before_it_was_emptied": {"neighbours_A": {"Mo": [2.73, 2.73, 2.73, 2.73, 2.73, 2.73, 2.73, 2.73, 3.15, 3.15, 3.15, 3.15, 3.15, 3.15]}, "next_atom_beyond_those_A": 4.46, "Voronoi_volume_A3": 15.6}, "nearest_atom_to_that_site_now_A": 2.71, "Ti_to_that_A": 6.3, "over_the_lowest_form_eV": {"r²SCAN": 0.02}}, {"form": "C", "Ti": {"neighbours_A": {"Mo": [2.74, 2.74, 2.74, 2.74, 2.74, 2.74, 2.75, 2.75, 3.13, 3.13, 3.13, 3.13, 3.15, 3.15]}, "next_atom_beyond_those_A": 4.45, "Voronoi_volume_A3": 15.8, "from_the_nearest_Mo_site_A": 0.01, "Bader_charge_e": 1.21}, "emptiest_Mo_site_before_it_was_emptied": {"neighbours_A": {"Mo": [2.73, 2.73, 2.73, 2.73, 2.73, 2.73, 2.73, 2.73, 3.15, 3.15, 3.15, 3.15, 3.15, 3.15]}, "next_atom_beyond_those_A": 4.46, "Voronoi_volume_A3": 15.6}, "nearest_atom_to_that_site_now_A": 2.7, "Ti_to_that_A": 4.45, "over_the_lowest_form_eV": {"r²SCAN": 0.05}}, {"form": "D", "Ti": {"neighbours_A": {"Mo": [2.72, 2.72, 2.72, 2.76, 2.76, 2.76, 2.82, 3.09, 3.09, 3.09, 3.18, 3.18, 3.18]}, "next_atom_beyond_those_A": 4.36, "Voronoi_volume_A3": 17.5, "from_the_nearest_Mo_site_A": 0.09, "Bader_charge_e": 1.21}, "emptiest_Mo_site_before_it_was_emptied": {"neighbours_A": {"Mo": [2.73, 2.73, 2.73, 2.73, 2.73, 2.73, 2.73, 2.73, 3.15, 3.15, 3.15, 3.15, 3.15, 3.15]}, "next_atom_beyond_those_A": 4.46, "Voronoi_volume_A3": 15.6}, "nearest_atom_to_that_site_now_A": 2.64, "Ti_to_that_A": 2.64, "over_the_lowest_form_eV": {"r²SCAN": 0.14}}], "lowest_form_over_the_lowest_state_of_Ti_here_eV": {"r²SCAN": 3.07, "PBEsol": 2.99, "RPBE": 2.77}, "main_hops": [{"hop": 1, "between_forms": ["D", "D"], "atoms_that_move_A": [["Ti", 2.55]], "Ti_at_the_top": {"neighbours_A": {"Mo": [2.69, 2.69, 2.69, 2.69, 2.69, 2.69]}, "next_atom_beyond_those_A": 3.38, "Voronoi_volume_A3": 19.6, "Bader_charge_e": 1.18}, "top_over_its_two_ends_eV": {"r²SCAN": [1.12, 1.12]}, "top_over_the_lowest_form_eV": {"r²SCAN": 1.26}}, {"hop": 2, "between_forms": ["C", "D"], "atoms_that_move_A": [["Mo", 2.68]], "Mo_at_the_top": {"neighbours_A": {"Mo": [2.65, 2.65, 2.66, 2.69, 2.69, 2.7]}, "next_atom_beyond_those_A": 3.22, "Voronoi_volume_A3": 19.3, "Bader_charge_e": 0.09}, "top_over_its_two_ends_eV": {"r²SCAN": [1.44, 1.35]}, "top_over_the_lowest_form_eV": {"r²SCAN": 1.49}}], "lowest_route_in_any_direction": {"hops_in_a_repeat": 7, "repeat_A": 2.74, "highest_hop": 2, "migration_barrier_eV": {"r²SCAN": 1.49, "PBEsol": 1.4, "RPBE": 1.32}}}, {"defect": "Ti as an interstitial, or on a site beside an interstitial Mo atom", "not_calculated": "The learned potential put this defect's forms, and any routes that it found, over 1 eV above another's."}], "at_the_boundary": [{"defect": "Ti on a site", "searched": {"PET-MAD": {"starts": 23, "forms": 7}, "r²SCAN": {"forms": 2}}, "forms": [{"form": "A", "Ti": {"height_A": 0.79, "neighbours_A": {"Mo": [2.72, 2.74, 2.78, 2.87, 2.9, 2.9, 2.94, 2.97, 3.18, 3.19, 3.25, 3.28, 3.39, 3.41]}, "next_atom_beyond_those_A": 3.51, "Voronoi_volume_A3": 18.1, "from_the_nearest_Mo_site_A": 0.12, "Bader_charge_e": 1.24}, "over_the_lowest_form_eV": {"r²SCAN": 0.0}}, {"form": "B", "Ti": {"height_A": 4.14, "neighbours_A": {"Mo": [2.65, 2.7, 2.72, 2.74, 2.74, 2.76, 2.76, 2.77, 3.12, 3.12, 3.14, 3.14, 3.15, 3.16]}, "next_atom_beyond_those_A": 4.34, "Voronoi_volume_A3": 15.6, "from_the_nearest_Mo_site_A": 0.02, "Bader_charge_e": 1.21}, "over_the_lowest_form_eV": {"r²SCAN": 0.05}}], "lowest_form_over_the_lowest_state_of_Ti_here_eV": {"r²SCAN": 0.0, "PBEsol": 0.0, "RPBE": 0.0}}, {"defect": "Ti in place of Mo, with one Mo vacancy", "searched": {"PET-MAD": {"starts": 281, "forms": 266, "paths": 390}, "r²SCAN": {"forms": 35, "paths": 22, "further_tops_looked_at": 21}}, "forms": [{"form": "A", "Ti": {"height_A": 0.79, "neighbours_A": {"Mo": [2.76, 2.78, 2.78, 2.85, 2.97, 2.99, 3.0, 3.1, 3.13, 3.16, 3.31, 3.31, 3.45, 3.46]}, "next_atom_beyond_those_A": 3.94, "Voronoi_volume_A3": 19.5, "from_the_nearest_Mo_site_A": 0.16, "Bader_charge_e": 1.23}, "emptiest_Mo_site_before_it_was_emptied": {"height_A": 0.62, "neighbours_A": {"Mo": [2.49, 2.53, 2.67, 2.68, 2.73, 2.73, 2.86, 2.99, 3.01, 3.09, 3.14, 3.23]}, "next_atom_beyond_those_A": 4.17, "Voronoi_volume_A3": 15.5}, "nearest_atom_to_that_site_now_A": 2.24, "Ti_to_that_A": 2.55, "over_the_lowest_form_eV": {"r²SCAN": 0.0}}, {"form": "B", "Ti": {"height_A": 1.28, "neighbours_A": {"Mo": [2.69, 2.79, 2.81, 2.88, 2.89, 3.02, 3.04, 3.18, 3.25, 3.27, 3.29, 3.39, 3.41]}, "next_atom_beyond_those_A": 3.63, "Voronoi_volume_A3": 20.0, "from_the_nearest_Mo_site_A": 0.47, "Bader_charge_e": 1.21}, "emptiest_Mo_site_before_it_was_emptied": {"height_A": 0.62, "neighbours_A": {"Mo": [2.49, 2.53, 2.67, 2.68, 2.73, 2.73, 2.86, 2.99, 3.01, 3.09, 3.14, 3.23]}, "next_atom_beyond_those_A": 4.17, "Voronoi_volume_A3": 15.5}, "nearest_atom_to_that_site_now_A": 2.02, "Ti_to_that_A": 2.02, "over_the_lowest_form_eV": {"r²SCAN": 0.08}}, {"form": "C", "Ti": {"height_A": 2.03, "neighbours_A": {"Mo": [2.68, 2.73, 2.75, 2.84, 2.87, 2.95, 2.95, 2.98, 3.07, 3.12, 3.27, 3.33, 3.45]}, "next_atom_beyond_those_A": 3.87, "Voronoi_volume_A3": 18.7, "from_the_nearest_Mo_site_A": 0.39, "Bader_charge_e": 1.21}, "emptiest_Mo_site_before_it_was_emptied": {"height_A": 0.62, "neighbours_A": {"Mo": [2.49, 2.53, 2.67, 2.68, 2.73, 2.73, 2.86, 2.99, 3.01, 3.09, 3.14, 3.23]}, "next_atom_beyond_those_A": 4.17, "Voronoi_volume_A3": 15.5}, "nearest_atom_to_that_site_now_A": 2.17, "Ti_to_that_A": 2.17, "over_the_lowest_form_eV": {"r²SCAN": 0.22}}, {"form": "D", "Ti": {"height_A": 0.03, "neighbours_A": {"Mo": [2.72, 2.73, 2.78, 2.95, 2.95, 3.03, 3.06, 3.08, 3.08]}, "next_atom_beyond_those_A": 3.43, "Voronoi_volume_A3": 20.4, "from_the_nearest_Mo_site_A": 0.78, "Bader_charge_e": 1.21}, "emptiest_Mo_site_before_it_was_emptied": {"height_A": 1.72, "neighbours_A": {"Mo": [2.49, 2.66, 2.69, 2.73, 2.73, 2.73, 2.87, 3.01, 3.09, 3.14, 3.17]}, "next_atom_beyond_those_A": 3.35, "Voronoi_volume_A3": 16.4}, "nearest_atom_to_that_site_now_A": 1.74, "Ti_to_that_A": 1.74, "over_the_lowest_form_eV": {"r²SCAN": 0.3}}, {"form": "E", "Ti": {"height_A": 0.56, "neighbours_A": {"Mo": [2.43, 2.56, 2.65, 2.71, 2.81, 2.86, 2.97, 2.98, 3.04, 3.12, 3.22]}, "next_atom_beyond_those_A": 3.69, "Voronoi_volume_A3": 16.6, "from_the_nearest_Mo_site_A": 0.19, "Bader_charge_e": 1.0}, "emptiest_Mo_site_before_it_was_emptied": {"height_A": 0.62, "neighbours_A": {"Mo": [2.49, 2.53, 2.67, 2.68, 2.73, 2.73, 2.86, 2.99, 3.01, 3.09, 3.14, 3.23]}, "next_atom_beyond_those_A": 4.17, "Voronoi_volume_A3": 15.5}, "nearest_atom_to_that_site_now_A": 2.15, "Ti_to_that_A": 2.57, "over_the_lowest_form_eV": {"r²SCAN": 0.58}}, {"form": "F", "Ti": {"height_A": 0.66, "neighbours_A": {"Mo": [2.47, 2.49, 2.7, 2.7, 2.85, 2.87, 2.88, 3.02, 3.03]}, "next_atom_beyond_those_A": 3.16, "Voronoi_volume_A3": 16.8, "from_the_nearest_Mo_site_A": 0.12, "Bader_charge_e": 0.99}, "emptiest_Mo_site_before_it_was_emptied": {"height_A": 0.62, "neighbours_A": {"Mo": [2.49, 2.53, 2.67, 2.68, 2.73, 2.73, 2.86, 2.99, 3.01, 3.09, 3.14, 3.23]}, "next_atom_beyond_those_A": 4.17, "Voronoi_volume_A3": 15.5}, "nearest_atom_to_that_site_now_A": 2.2, "Ti_to_that_A": 2.64, "over_the_lowest_form_eV": {"r²SCAN": 0.58}}, {"form": "G", "Ti": {"height_A": 0.62, "neighbours_A": {"Mo": [2.51, 2.58, 2.63, 2.67, 2.72, 2.74, 2.81, 2.98, 2.98, 3.08, 3.08, 3.13]}, "next_atom_beyond_those_A": 4.18, "Voronoi_volume_A3": 15.3, "from_the_nearest_Mo_site_A": 0.02, "Bader_charge_e": 1.04}, "emptiest_Mo_site_before_it_was_emptied": {"height_A": 1.72, "neighbours_A": {"Mo": [2.49, 2.66, 2.69, 2.73, 2.73, 2.73, 2.87, 3.01, 3.09, 3.14, 3.17]}, "next_atom_beyond_those_A": 3.35, "Voronoi_volume_A3": 16.4}, "nearest_atom_to_that_site_now_A": 2.04, "Ti_to_that_A": 5.17, "over_the_lowest_form_eV": {"r²SCAN": 0.71}}, {"form": "H", "Ti": {"height_A": 0.63, "neighbours_A": {"Mo": [2.51, 2.55, 2.64, 2.67, 2.73, 2.75, 2.77, 2.95, 2.99, 3.04, 3.1, 3.12]}, "next_atom_beyond_those_A": 4.19, "Voronoi_volume_A3": 15.2, "from_the_nearest_Mo_site_A": 0.08, "Bader_charge_e": 1.04}, "emptiest_Mo_site_before_it_was_emptied": {"height_A": 1.72, "neighbours_A": {"Mo": [2.49, 2.66, 2.69, 2.73, 2.73, 2.73, 2.87, 3.01, 3.09, 3.14, 3.17]}, "next_atom_beyond_those_A": 3.35, "Voronoi_volume_A3": 16.4}, "nearest_atom_to_that_site_now_A": 2.06, "Ti_to_that_A": 5.48, "over_the_lowest_form_eV": {"r²SCAN": 0.78}}, {"form": "I", "Ti": {"height_A": 0.62, "neighbours_A": {"Mo": [2.52, 2.56, 2.64, 2.72, 2.73, 2.74, 2.75, 2.97, 2.98, 3.06, 3.1, 3.14]}, "next_atom_beyond_those_A": 4.22, "Voronoi_volume_A3": 15.3, "from_the_nearest_Mo_site_A": 0.07, "Bader_charge_e": 1.03}, "emptiest_Mo_site_before_it_was_emptied": {"height_A": 1.72, "neighbours_A": {"Mo": [2.49, 2.66, 2.69, 2.73, 2.73, 2.73, 2.87, 3.01, 3.09, 3.14, 3.17]}, "next_atom_beyond_those_A": 3.35, "Voronoi_volume_A3": 16.4}, "nearest_atom_to_that_site_now_A": 2.04, "Ti_to_that_A": 4.19, "over_the_lowest_form_eV": {"r²SCAN": 0.78}}, {"form": "J", "Ti": {"height_A": 0.64, "neighbours_A": {"Mo": [2.45, 2.52, 2.63, 2.7, 2.71, 2.73, 2.94, 2.95, 3.0, 3.06, 3.15]}, "next_atom_beyond_those_A": 4.04, "Voronoi_volume_A3": 15.5, "from_the_nearest_Mo_site_A": 0.18, "Bader_charge_e": 0.92}, "emptiest_Mo_site_before_it_was_emptied": {"height_A": 1.72, "neighbours_A": {"Mo": [2.49, 2.66, 2.69, 2.73, 2.73, 2.73, 2.87, 3.01, 3.09, 3.14, 3.17]}, "next_atom_beyond_those_A": 3.35, "Voronoi_volume_A3": 16.4}, "nearest_atom_to_that_site_now_A": 2.05, "Ti_to_that_A": 3.23, "over_the_lowest_form_eV": {"r²SCAN": 0.85}}], "lowest_form_over_the_lowest_state_of_Ti_here_eV": {"r²SCAN": 1.67, "PBEsol": 1.64, "RPBE": 1.53}, "main_hops": [{"hop": 1, "between_forms": ["E", "F"], "atoms_that_move_A": [["Ti", 2.47]], "Ti_at_the_top": {"height_A": 0.61, "neighbours_A": {"Mo": [2.52, 2.54, 2.6, 2.67, 2.75, 2.82]}, "next_atom_beyond_those_A": 3.11, "Voronoi_volume_A3": 18.2, "Bader_charge_e": 0.95}, "top_over_its_two_ends_eV": {"r²SCAN": [0.81, 0.8]}, "top_over_the_lowest_form_eV": {"r²SCAN": 1.38}}, {"hop": 2, "between_forms": ["D", "one that isn't listed"], "atoms_that_move_A": [["Mo", 2.59]], "Mo_at_the_top": {"height_A": 1.77, "neighbours_A": {"Mo": [2.52, 2.56, 2.61, 2.61], "Ti": [2.63]}, "next_atom_beyond_those_A": 2.95, "Voronoi_volume_A3": 18.3, "Bader_charge_e": -0.22}, "top_over_the_lowest_form_eV": {"r²SCAN": 1.38}}, {"hop": 3, "between_forms": ["C", "I"], "atoms_that_move_A": [["Mo", 2.58], ["Ti", 2.11]], "Ti_at_the_top": {"height_A": 0.84, "neighbours_A": {"Mo": [2.66, 2.69, 2.7, 2.74, 2.83, 2.84, 2.85, 2.86, 2.96, 2.98, 3.24, 3.32]}, "next_atom_beyond_those_A": 3.9, "Voronoi_volume_A3": 16.9, "Bader_charge_e": 1.13}, "top_over_its_two_ends_eV": {"r²SCAN": [1.19, 0.62]}, "top_over_the_lowest_form_eV": {"r²SCAN": 1.4}}, {"hop": 4, "between_forms": ["D", "J"], "atoms_that_move_A": [["Mo", 2.71]], "Mo_at_the_top": {"height_A": 1.79, "neighbours_A": {"Ti": [2.5], "Mo": [2.54, 2.59, 2.6, 2.66]}, "next_atom_beyond_those_A": 2.94, "Voronoi_volume_A3": 18.2, "Bader_charge_e": -0.21}, "top_over_its_two_ends_eV": {"r²SCAN": [1.17, 0.62]}, "top_over_the_lowest_form_eV": {"r²SCAN": 1.47}}, {"hop": 5, "between_forms": ["one that isn't listed", "H"], "atoms_that_move_A": [["Mo", 2.44]], "Mo_at_the_top": {"height_A": 1.6, "neighbours_A": {"Mo": [2.54, 2.55, 2.69, 2.78, 2.88, 3.02, 3.02, 3.12, 3.15]}, "next_atom_beyond_those_A": 3.39, "Voronoi_volume_A3": 19.0, "Bader_charge_e": 0.08}, "top_over_the_lowest_form_eV": {"r²SCAN": 1.48}}, {"hop": 6, "between_forms": ["G", "I"], "atoms_that_move_A": [["Mo", 2.64]], "Mo_at_the_top": {"height_A": 1.73, "neighbours_A": {"Mo": [2.5, 2.57, 2.6, 2.65, 2.65]}, "next_atom_beyond_those_A": 2.94, "Voronoi_volume_A3": 18.5, "Bader_charge_e": -0.02}, "top_over_its_two_ends_eV": {"r²SCAN": [0.79, 0.73]}, "top_over_the_lowest_form_eV": {"r²SCAN": 1.5}}, {"hop": 7, "between_forms": ["G", "H"], "atoms_that_move_A": [["Mo", 2.63]], "Mo_at_the_top": {"height_A": 1.72, "neighbours_A": {"Mo": [2.51, 2.58, 2.6, 2.63, 2.65]}, "next_atom_beyond_those_A": 2.93, "Voronoi_volume_A3": 18.5, "Bader_charge_e": -0.01}, "top_over_its_two_ends_eV": {"r²SCAN": [0.8, 0.74]}, "top_over_the_lowest_form_eV": {"r²SCAN": 1.51}}, {"hop": 8, "between_forms": ["one that isn't listed", "one that isn't listed"], "atoms_that_move_A": [["Mo", 2.63]], "Mo_at_the_top": {"height_A": 1.73, "neighbours_A": {"Mo": [2.51, 2.57, 2.6, 2.64, 2.64]}, "next_atom_beyond_those_A": 2.94, "Voronoi_volume_A3": 18.5, "Bader_charge_e": -0.02}, "top_over_the_lowest_form_eV": {"r²SCAN": 1.53}}], "lowest_route_along_[-111]": {"hops_in_a_repeat": 5, "repeat_A": {"[-111]": 2.73, "[2-57]": 0.0}, "highest_hop": 4, "migration_barrier_eV": {"r²SCAN": 1.47, "PBEsol": 1.4, "RPBE": 1.39}}, "lowest_route_along_[2-57]": {"hops_in_a_repeat": 44, "repeat_A": {"[-111]": 0.91, "[2-57]": 9.28}, "highest_hop": 8, "migration_barrier_eV": {"r²SCAN": 1.53, "PBEsol": 1.47, "RPBE": 1.45}}}, {"defect": "Ti as an interstitial, or on a site beside an interstitial Mo atom", "searched": {"PET-MAD": {"starts": 189, "forms": 39, "paths": 503}, "r²SCAN": {"forms": 22, "paths": 14, "further_tops_looked_at": 3}}, "forms": [{"form": "A", "Ti": {"height_A": 0.76, "neighbours_A": {"Mo": [2.7, 2.78, 2.78, 2.85, 2.91, 2.94, 2.97, 3.04, 3.18, 3.19, 3.26, 3.32, 3.38, 3.38, 3.44]}, "next_atom_beyond_those_A": 3.84, "Voronoi_volume_A3": 18.2, "from_the_nearest_Mo_site_A": 0.17, "Bader_charge_e": 1.24}, "Mo_atom_farthest_off_a_site": {"height_A": 0.5, "neighbours_A": {"Mo": [2.3, 2.43, 2.45, 2.65, 2.71, 2.75, 2.8, 2.81, 2.89, 3.01]}, "next_atom_beyond_those_A": 3.68, "Voronoi_volume_A3": 14.4, "from_the_nearest_Mo_site_A": 1.56}, "Ti_to_that_A": 4.25, "host_atoms_well_off_their_sites": 1, "over_the_lowest_form_eV": {"r²SCAN": 0.0}}, {"form": "B", "Ti": {"height_A": 0.78, "neighbours_A": {"Mo": [2.69, 2.75, 2.77, 2.88, 2.89, 2.95, 2.99, 3.0, 3.17, 3.22, 3.25, 3.32, 3.34, 3.39, 3.42]}, "next_atom_beyond_those_A": 3.86, "Voronoi_volume_A3": 18.2, "from_the_nearest_Mo_site_A": 0.14, "Bader_charge_e": 1.24}, "Mo_atom_farthest_off_a_site": {"height_A": 0.48, "neighbours_A": {"Mo": [2.31, 2.43, 2.48, 2.65, 2.67, 2.73, 2.76, 2.8, 2.94, 3.06]}, "next_atom_beyond_those_A": 3.68, "Voronoi_volume_A3": 14.4, "from_the_nearest_Mo_site_A": 1.57}, "Ti_to_that_A": 5.1, "host_atoms_well_off_their_sites": 1, "over_the_lowest_form_eV": {"r²SCAN": 0.04}}, {"form": "C", "Ti": {"height_A": 0.98, "neighbours_A": {"Mo": [2.69, 2.76, 2.79, 2.82, 2.83, 2.89, 2.9, 2.93, 3.01, 3.14, 3.2, 3.23]}, "next_atom_beyond_those_A": 3.45, "Voronoi_volume_A3": 17.8, "from_the_nearest_Mo_site_A": 0.11, "Bader_charge_e": 1.25}, "Mo_atom_farthest_off_a_site": {"height_A": 0.52, "neighbours_A": {"Mo": [2.28, 2.42, 2.44, 2.68, 2.74, 2.82, 2.82, 2.87, 3.01], "Ti": [2.82]}, "next_atom_beyond_those_A": 3.63, "Voronoi_volume_A3": 14.5, "from_the_nearest_Mo_site_A": 1.57}, "Ti_to_that_A": 2.82, "host_atoms_well_off_their_sites": 1, "over_the_lowest_form_eV": {"r²SCAN": 0.11}}, {"form": "D", "Ti": {"height_A": 1.51, "neighbours_A": {"Mo": [2.22, 2.39, 2.62, 2.73, 2.74]}, "next_atom_beyond_those_A": 2.88, "Voronoi_volume_A3": 14.6, "from_the_nearest_Mo_site_A": 0.73, "Bader_charge_e": 0.97}, "Mo_atom_farthest_off_a_site": {"height_A": 0.46, "neighbours_A": {"Ti": [2.22], "Mo": [2.44, 2.45, 2.64, 2.72, 2.79, 2.83, 2.87, 2.89, 2.99]}, "next_atom_beyond_those_A": 3.59, "Voronoi_volume_A3": 14.4, "from_the_nearest_Mo_site_A": 1.5}, "Ti_to_that_A": 2.22, "host_atoms_well_off_their_sites": 1, "over_the_lowest_form_eV": {"r²SCAN": 0.12}}, {"form": "E", "Ti": {"height_A": 0.54, "neighbours_A": {"Mo": [2.24, 2.41, 2.41, 2.68, 2.69, 2.79, 2.81, 2.86, 2.88, 2.97]}, "next_atom_beyond_those_A": 3.59, "Voronoi_volume_A3": 14.2, "from_the_nearest_Mo_site_A": 1.57, "Bader_charge_e": 0.87}, "over_the_lowest_form_eV": {"r²SCAN": 0.16}}, {"form": "F", "Ti": {"height_A": 1.68, "neighbours_A": {"Mo": [2.56, 2.7, 2.7, 2.72, 2.8, 2.91, 2.92, 2.92, 2.94, 3.11, 3.16, 3.24]}, "next_atom_beyond_those_A": 3.33, "Voronoi_volume_A3": 16.6, "from_the_nearest_Mo_site_A": 0.17, "Bader_charge_e": 1.19}, "Mo_atom_farthest_off_a_site": {"height_A": 0.46, "neighbours_A": {"Mo": [2.31, 2.43, 2.49, 2.64, 2.73, 2.73, 2.76, 2.81, 2.93, 3.06]}, "next_atom_beyond_those_A": 3.63, "Voronoi_volume_A3": 14.5, "from_the_nearest_Mo_site_A": 1.55}, "Ti_to_that_A": 4.67, "host_atoms_well_off_their_sites": 1, "over_the_lowest_form_eV": {"r²SCAN": 0.2}}, {"form": "G", "Ti": {"height_A": 1.94, "neighbours_A": {"Mo": [2.38, 2.51, 2.65, 2.65, 2.71, 2.79, 2.83, 2.91, 2.93, 3.06]}, "next_atom_beyond_those_A": 3.2, "Voronoi_volume_A3": 14.9, "from_the_nearest_Mo_site_A": 0.37, "Bader_charge_e": 1.04}, "Mo_atom_farthest_off_a_site": {"height_A": 0.5, "neighbours_A": {"Mo": [2.31, 2.49, 2.65, 2.71, 2.76, 2.77, 2.8, 2.89], "Ti": [2.38]}, "next_atom_beyond_those_A": 3.13, "Voronoi_volume_A3": 14.5, "from_the_nearest_Mo_site_A": 1.61}, "Ti_to_that_A": 2.38, "host_atoms_well_off_their_sites": 1, "over_the_lowest_form_eV": {"r²SCAN": 0.26}}, {"form": "H", "Ti": {"height_A": 1.72, "neighbours_A": {"Mo": [2.57, 2.63, 2.67, 2.68, 2.73, 2.79, 2.88, 2.94, 3.13, 3.19]}, "next_atom_beyond_those_A": 3.28, "Voronoi_volume_A3": 16.4, "from_the_nearest_Mo_site_A": 0.19, "Bader_charge_e": 1.12}, "Mo_atom_farthest_off_a_site": {"height_A": 0.51, "neighbours_A": {"Mo": [2.3, 2.42, 2.46, 2.65, 2.7, 2.73, 2.8, 2.8, 2.91, 3.04]}, "next_atom_beyond_those_A": 3.71, "Voronoi_volume_A3": 14.4, "from_the_nearest_Mo_site_A": 1.59}, "Ti_to_that_A": 4.01, "host_atoms_well_off_their_sites": 1, "over_the_lowest_form_eV": {"r²SCAN": 0.33}}], "lowest_form_over_the_lowest_state_of_Ti_here_eV": {"r²SCAN": 2.15, "PBEsol": 2.09, "RPBE": 1.99}, "main_hops": [{"hop": 1, "between_forms": ["G", "D"], "atoms_that_move_A": [["Ti", 2.26], ["Mo", 1.94], ["Mo", 1.47]], "Ti_at_the_top": {"height_A": 1.8, "neighbours_A": {"Mo": [2.44, 2.48, 2.59, 2.61, 2.65, 2.89, 2.94, 2.96, 3.05]}, "next_atom_beyond_those_A": 3.17, "Voronoi_volume_A3": 15.9, "Bader_charge_e": 1.01}, "top_over_its_two_ends_eV": {"r²SCAN": [0.7, 0.83]}, "top_over_the_lowest_form_eV": {"r²SCAN": 0.95}}, {"hop": 2, "between_forms": ["E", "E"], "atoms_that_move_A": [["Ti", 2.73]], "Ti_at_the_top": {"height_A": 0.55, "neighbours_A": {"Mo": [2.33, 2.37, 2.39, 2.5, 2.61, 2.62, 2.94, 2.99]}, "next_atom_beyond_those_A": 3.39, "Voronoi_volume_A3": 14.6, "Bader_charge_e": 0.8}, "top_over_its_two_ends_eV": {"r²SCAN": [0.97, 0.97]}, "top_over_the_lowest_form_eV": {"r²SCAN": 1.13}}, {"hop": 3, "between_forms": ["G", "one that isn't listed"], "atoms_that_move_A": [["Mo", 2.65]], "Mo_at_the_top": {"height_A": 0.53, "neighbours_A": {"Mo": [2.33, 2.38, 2.46, 2.75, 2.76, 2.79], "Ti": [2.41]}, "next_atom_beyond_those_A": 3.21, "Voronoi_volume_A3": 15.0, "Bader_charge_e": -0.32}, "top_over_the_lowest_form_eV": {"r²SCAN": 1.14}}, {"hop": 4, "between_forms": ["C", "D"], "atoms_that_move_A": [["Mo", 2.69]], "Mo_at_the_top": {"height_A": 0.46, "neighbours_A": {"Ti": [2.29], "Mo": [2.4, 2.46, 2.48, 2.55, 2.67]}, "next_atom_beyond_those_A": 2.97, "Voronoi_volume_A3": 14.7, "Bader_charge_e": -0.34}, "top_over_its_two_ends_eV": {"r²SCAN": [1.05, 1.04]}, "top_over_the_lowest_form_eV": {"r²SCAN": 1.16}}, {"hop": 5, "between_forms": ["F", "H"], "atoms_that_move_A": [["Mo", 2.75]], "Mo_at_the_top": {"height_A": 0.39, "neighbours_A": {"Mo": [2.32, 2.4, 2.45, 2.5, 2.6, 2.72]}, "next_atom_beyond_those_A": 3.0, "Voronoi_volume_A3": 15.1, "Bader_charge_e": -0.15}, "top_over_its_two_ends_eV": {"r²SCAN": [1.07, 0.94]}, "top_over_the_lowest_form_eV": {"r²SCAN": 1.28}}], "lowest_route_along_[-111]": {"hops_in_a_repeat": 1, "repeat_A": {"[-111]": 2.73, "[2-57]": 0.0}, "highest_hop": 2, "migration_barrier_eV": {"r²SCAN": 1.13, "PBEsol": 1.12, "RPBE": 1.19}}, "lowest_route_along_[2-57]": {"hops_in_a_repeat": 26, "repeat_A": {"[-111]": 0.91, "[2-57]": 9.28}, "highest_hop": 5, "migration_barrier_eV": {"r²SCAN": 1.28, "PBEsol": 1.28, "RPBE": 1.24}}}], "result": {"in the perfect crystal": {"carried_in_r²SCAN_by": "Ti in place of Mo, with one Mo vacancy", "activation_energy_eV": {"r²SCAN": 4.56, "PBEsol": 4.38, "RPBE": 4.09}}, "along [-111]": {"carried_in_r²SCAN_by": "Ti in place of Mo, with one Mo vacancy", "activation_energy_eV": {"r²SCAN": 3.14, "PBEsol": 3.04, "RPBE": 2.92}}, "along [2-57]": {"carried_in_r²SCAN_by": "Ti in place of Mo, with one Mo vacancy", "activation_energy_eV": {"r²SCAN": 3.2, "PBEsol": 3.11, "RPBE": 2.98}}, "segregation_energy_eV_negative_if_bound": {"r²SCAN": -0.04, "PBEsol": -0.01, "RPBE": -0.05}, "easiest_top_over_the_lowest_state_in_the_perfect_crystal_eV": {"r²SCAN": 3.1, "PBEsol": 3.03, "RPBE": 2.87}, "easiest_direction_less_the_perfect_crystal_eV": {"r²SCAN": -1.42, "PBEsol": -1.34, "RPBE": -1.17}, "agreement": "The methods agree on the sign. In r²SCAN, PBEsol and RPBE the activation energy is lower along the boundary. They span 0.25 eV, or 18% of the largest.", "with_the_segregation_energy_counted": {"about": "That difference plus the segregation energy is the change in the activation energy of the flux of Ti, while it's dilute and in equilibrium with the perfect crystal. A strongly bound one soon fills its sites, and then gains less.", "easiest_direction_less_the_perfect_crystal_eV": {"r²SCAN": -1.46, "PBEsol": -1.35, "RPBE": -1.22}, "agreement": "The methods agree on the sign. In r²SCAN, PBEsol and RPBE that flux has a lower activation energy along the boundary. They span 0.24 eV, or 16% of the largest."}, "log10_rates": {"about": "The common logarithm of (kT/h) exp(−E/kT), per second, with that activation energy as E. The prefactor is assumed, and entropies and correlation are left out, so it may be off by a few powers of ten.", "at_100_C": {"easiest direction": {"r²SCAN": -29.5, "PBEsol": -28.2, "RPBE": -26.5, "spread": 3.0}, "perfect crystal": {"r²SCAN": -48.7, "PBEsol": -46.3, "RPBE": -42.3, "spread": 6.4}}, "at_400_C": {"easiest direction": {"r²SCAN": -10.4, "PBEsol": -9.6, "RPBE": -8.7, "spread": 1.7}, "perfect crystal": {"r²SCAN": -21.0, "PBEsol": -19.6, "RPBE": -17.5, "spread": 3.5}}}}, "structures": {"of": "Ti in place of Mo, with one Mo vacancy, at the boundary, relaxed in r²SCAN", "cell_A": [[10.9146, 0.0, 0.0], [-4.5478, 9.2756, 0.0], [0.0, 0.0, 25.2111]], "boundary_at_z_A": 12.61, "symbols": "Mo Mo Mo Mo Mo Mo Mo Mo Mo Mo Mo Mo Mo Mo Mo Mo Mo Mo Mo Mo Mo Mo Mo Mo Mo Mo Mo Mo Mo Mo Mo Mo Mo Mo Mo Mo Mo Mo Mo Mo Mo Mo Mo Mo Mo Mo Mo Mo Mo Mo Mo Mo Mo Mo Mo Mo Mo Mo Mo Mo Mo Mo Mo Mo Mo Mo Mo Mo Mo Mo Mo Mo Mo Mo Mo Mo Mo Mo Mo Mo Mo Mo Mo Mo Mo Mo Mo Mo Mo Mo Mo Mo Mo Mo Mo Mo Mo Mo Mo Mo Mo Mo Mo Mo Mo Mo Mo Mo Mo Mo Mo Mo Mo Mo Mo Mo Mo Mo Mo Mo Mo Mo Mo Mo Mo Mo Mo Mo Mo Mo Mo Mo Mo Mo Mo Mo Mo Mo Mo Mo Mo Mo Mo Mo Mo Mo Mo Mo Mo Mo Mo Mo Mo Mo Mo Mo Mo Mo Ti", "lowest_form_A": [[1.45, 1.66, 0.62], [0.68, 4.21, 0.9], [2.59, 6.84, 1.72], [2.14, 2.2, 23.5], [1.14, 8.85, 24.31], [1.9, 6.3, 24.59], [4.18, 1.66, 0.62], [3.41, 4.21, 0.9], [5.32, 6.84, 1.72], [4.87, 2.2, 23.5], [3.86, 8.85, 24.31], [4.63, 6.3, 24.59], [6.9, 1.66, 0.62], [6.14, 4.21, 0.9], [8.05, 6.84, 1.72], [7.6, 2.2, 23.5], [6.59, 8.85, 24.31], [7.36, 6.3, 24.59], [9.63, 1.66, 0.62], [8.87, 4.21, 0.9], [10.78, 6.84, 1.72], [10.32, 2.2, 23.5], [9.32, 8.85, 24.31], [10.09, 6.3, 24.59], [1.56, 9.24, 2.34], [2.45, 2.51, 2.96], [1.59, 4.97, 3.47], [3.39, 7.47, 4.17], [1.56, 0.7, 4.79], [0.64, 3.2, 5.4], [2.48, 5.68, 6.0], [1.55, 8.19, 6.66], [2.48, 1.41, 7.25], [1.54, 3.9, 7.88], [0.65, 6.4, 8.48], [2.45, 8.9, 9.16], [0.67, 2.07, 9.7], [2.38, 4.54, 10.5], [1.46, 7.02, 10.93], [2.2, 7.66, 13.22], [3.03, 5.14, 13.24], [1.17, 2.54, 14.11], [2.09, 0.08, 14.89], [1.21, 6.75, 15.5], [2.05, 4.3, 15.98], [0.27, 1.82, 16.71], [2.09, 8.58, 17.36], [3.0, 6.07, 17.95], [1.15, 3.59, 18.54], [2.08, 1.07, 19.22], [1.14, 7.86, 19.81], [2.06, 5.35, 20.42], [2.97, 2.85, 21.04], [1.17, 0.35, 21.74], [2.93, 7.16, 22.26], [1.12, 4.61, 22.87], [4.28, 9.24, 2.34], [5.18, 2.52, 2.95], [4.32, 4.97, 3.47], [6.12, 7.47, 4.17], [4.29, 0.7, 4.79], [3.36, 3.2, 5.4], [5.2, 5.69, 6.0], [4.28, 8.19, 6.65], [5.2, 1.41, 7.27], [4.26, 3.91, 7.89], [3.35, 6.38, 8.5], [5.16, 8.89, 9.15], [3.36, 2.13, 9.72], [5.18, 4.64, 10.34], [4.18, 7.02, 10.92], [5.21, 0.41, 11.69], [4.37, 2.96, 12.02], [4.93, 7.64, 13.23], [5.74, 5.09, 13.49], [3.82, 2.45, 14.34], [4.82, 0.04, 14.92], [3.93, 6.78, 15.52], [4.79, 4.33, 16.03], [2.98, 1.82, 16.74], [4.82, 8.59, 17.36], [5.73, 6.08, 17.96], [3.88, 3.59, 18.55], [4.81, 1.07, 19.22], [3.87, 7.86, 19.82], [4.79, 5.36, 20.42], [5.7, 2.85, 21.04], [3.9, 0.34, 21.74], [5.66, 7.16, 22.26], [3.85, 4.61, 22.87], [7.01, 9.24, 2.34], [7.91, 2.51, 2.95], [7.05, 4.97, 3.47], [8.84, 7.47, 4.18], [7.01, 0.7, 4.79], [6.08, 3.2, 5.4], [7.93, 5.69, 5.99], [7.0, 8.2, 6.66], [7.93, 1.4, 7.25], [7.0, 3.91, 7.86], [6.08, 6.4, 8.48], [7.89, 8.91, 9.14], [6.12, 2.1, 9.69], [7.93, 4.65, 10.3], [6.92, 7.07, 10.91], [7.91, 0.41, 11.68], [7.18, 2.96, 11.99], [7.66, 7.62, 13.23], [8.46, 5.08, 13.45], [6.54, 2.46, 14.31], [7.57, 0.06, 14.93], [6.66, 6.78, 15.53], [7.53, 4.31, 16.04], [5.72, 1.81, 16.75], [7.54, 8.59, 17.35], [8.47, 6.08, 17.95], [6.61, 3.59, 18.55], [7.54, 1.07, 19.23], [6.6, 7.86, 19.81], [7.52, 5.36, 20.42], [8.43, 2.85, 21.04], [6.63, 0.35, 21.74], [8.39, 7.16, 22.26], [6.58, 4.61, 22.87], [9.74, 9.24, 2.34], [10.64, 2.51, 2.95], [9.78, 4.97, 3.46], [11.58, 7.47, 4.17], [9.75, 0.7, 4.79], [8.82, 3.2, 5.39], [10.67, 5.68, 5.99], [9.74, 8.19, 6.65], [10.66, 1.41, 7.25], [9.73, 3.91, 7.84], [8.82, 6.41, 8.46], [10.62, 8.92, 9.18], [8.85, 2.1, 9.66], [10.64, 4.66, 10.28], [9.64, 7.08, 10.9], [10.6, 0.37, 11.68], [10.0, 2.94, 11.95], [10.37, 7.64, 13.2], [11.24, 5.06, 13.34], [9.3, 2.48, 14.28], [10.31, 0.09, 14.9], [9.4, 6.76, 15.51], [10.26, 4.3, 16.01], [8.45, 1.81, 16.74], [10.27, 8.58, 17.35], [11.19, 6.07, 17.95], [9.34, 3.58, 18.55], [10.27, 1.08, 19.22], [9.32, 7.86, 19.81], [10.25, 5.35, 20.42], [11.15, 2.85, 21.04], [9.36, 0.35, 21.74], [11.12, 7.16, 22.26], [9.3, 4.61, 22.87], [2.45, 0.53, 11.82]], "top_of_the_easiest_route_A": [[1.45, 1.66, 0.62], [0.68, 4.21, 0.9], [2.59, 6.84, 1.72], [2.14, 2.2, 23.5], [1.14, 8.85, 24.31], [1.9, 6.3, 24.59], [4.18, 1.66, 0.62], [3.41, 4.21, 0.9], [5.32, 6.84, 1.72], [4.87, 2.2, 23.5], [3.86, 8.85, 24.31], [4.63, 6.3, 24.59], [6.9, 1.66, 0.62], [6.14, 4.21, 0.9], [8.05, 6.84, 1.72], [7.6, 2.2, 23.5], [6.59, 8.85, 24.31], [7.36, 6.3, 24.59], [9.63, 1.66, 0.62], [8.87, 4.21, 0.9], [10.78, 6.84, 1.72], [10.32, 2.2, 23.5], [9.32, 8.85, 24.31], [10.09, 6.3, 24.59], [1.54, 9.24, 2.34], [2.43, 2.5, 2.96], [1.57, 4.95, 3.47], [3.37, 7.45, 4.17], [1.53, 0.68, 4.8], [0.6, 3.18, 5.41], [2.44, 5.65, 6.0], [1.51, 8.14, 6.66], [2.43, 1.37, 7.26], [1.5, 3.86, 7.89], [0.59, 6.35, 8.49], [2.38, 8.85, 9.14], [0.59, 2.05, 9.69], [2.37, 4.54, 10.43], [1.44, 6.99, 10.93], [2.39, 0.28, 11.63], [2.23, 7.7, 13.23], [3.18, 5.16, 13.1], [2.2, 0.07, 14.93], [1.25, 6.84, 15.51], [2.15, 4.44, 16.07], [0.35, 1.88, 16.68], [2.13, 8.63, 17.33], [3.05, 6.13, 17.94], [1.2, 3.63, 18.55], [2.12, 1.1, 19.23], [1.18, 7.88, 19.81], [2.09, 5.38, 20.41], [2.99, 2.87, 21.04], [1.18, 0.36, 21.74], [2.95, 7.18, 22.26], [1.13, 4.62, 22.87], [4.27, 9.24, 2.34], [5.16, 2.5, 2.96], [4.3, 4.95, 3.47], [6.1, 7.45, 4.17], [4.26, 0.68, 4.8], [3.33, 3.18, 5.41], [5.16, 5.65, 6.0], [4.23, 8.15, 6.65], [5.14, 1.37, 7.27], [4.21, 3.86, 7.9], [3.31, 6.33, 8.5], [5.12, 8.84, 9.13], [3.29, 2.06, 9.79], [5.08, 4.54, 10.44], [4.16, 6.99, 10.94], [5.12, 0.32, 11.64], [4.24, 2.78, 12.31], [4.97, 7.73, 13.22], [5.9, 5.24, 13.16], [2.6, 2.58, 14.4], [4.84, 0.2, 14.86], [4.01, 6.82, 15.48], [4.83, 4.35, 15.93], [3.08, 1.84, 16.83], [4.88, 8.64, 17.32], [5.76, 6.11, 17.92], [3.93, 3.64, 18.57], [4.86, 1.1, 19.25], [3.91, 7.9, 19.8], [4.82, 5.39, 20.41], [5.72, 2.87, 21.04], [3.92, 0.36, 21.74], [5.68, 7.18, 22.25], [3.86, 4.62, 22.87], [7.0, 9.24, 2.34], [7.89, 2.5, 2.96], [7.03, 4.95, 3.47], [8.82, 7.45, 4.17], [6.98, 0.68, 4.79], [6.05, 3.18, 5.4], [7.9, 5.65, 5.99], [6.96, 8.15, 6.65], [7.87, 1.37, 7.25], [6.93, 3.87, 7.88], [6.03, 6.34, 8.48], [7.86, 8.85, 9.13], [6.01, 2.07, 9.73], [7.81, 4.59, 10.36], [6.88, 6.99, 10.92], [7.82, 0.3, 11.6], [7.02, 2.83, 12.09], [7.7, 7.71, 13.2], [8.59, 5.17, 13.28], [6.36, 2.5, 14.43], [7.62, 0.15, 14.91], [6.71, 6.81, 15.48], [7.55, 4.37, 15.99], [5.77, 1.85, 16.8], [7.59, 8.62, 17.35], [8.5, 6.1, 17.92], [6.65, 3.63, 18.54], [7.59, 1.1, 19.22], [6.63, 7.89, 19.8], [7.54, 5.38, 20.4], [8.45, 2.87, 21.03], [6.65, 0.36, 21.74], [8.4, 7.17, 22.26], [6.59, 4.62, 22.87], [9.73, 9.24, 2.34], [10.62, 2.5, 2.96], [9.76, 4.95, 3.46], [11.55, 7.45, 4.17], [9.71, 0.68, 4.79], [8.78, 3.18, 5.4], [10.63, 5.65, 6.0], [9.69, 8.15, 6.65], [10.62, 1.37, 7.25], [9.67, 3.87, 7.87], [8.77, 6.35, 8.48], [10.58, 8.86, 9.14], [8.74, 2.05, 9.65], [10.57, 4.57, 10.37], [9.63, 7.0, 10.92], [10.54, 0.3, 11.57], [9.64, 2.81, 11.95], [10.44, 7.68, 13.22], [11.34, 5.12, 13.2], [9.34, 2.55, 14.34], [10.4, 0.19, 14.87], [9.45, 6.81, 15.5], [10.34, 4.34, 15.97], [8.5, 1.87, 16.72], [10.33, 8.61, 17.36], [11.22, 6.12, 17.95], [9.38, 3.62, 18.53], [10.31, 1.12, 19.2], [9.36, 7.88, 19.81], [10.27, 5.38, 20.41], [11.17, 2.87, 21.03], [9.38, 0.36, 21.74], [11.13, 7.17, 22.26], [9.31, 4.62, 22.87], [1.35, 2.7, 12.24]]}, "run_times": ["search for forms and paths on the learned potential PET-MAD, 30 runs (127 to 161 atoms): 3 to 3,904 s each on 8 vCPUs (AMD EPYC, AMD EPYC 9755, Intel Xeon).", "search for forms and paths on the learned potential PET-MAD, 3 runs (159 to 161 atoms): 48 to 2,308 s each on 16 vCPUs (AMD EPYC, AMD EPYC 9755).", "force constants on the learned potential PET-MAD, from which DFT's optimiser starts, 31 runs (159 to 161 atoms): 35 to 243 s each on 8 vCPUs (AMD EPYC, AMD EPYC 9755, Intel Xeon).", "r²SCAN relaxations of forms, paths and saddles in the DFT code, 37 runs (159 to 161 atoms): 12 to 221 s each on one H100.", "r²SCAN single point, with a search for lower electronic states, in the DFT code, 34 runs (127 to 161 atoms): 36 to 60 s each on one H100.", "PBEsol stresses of the perfect crystal, for its lattice, in the DFT code (1 atoms): 5 s on 16 vCPUs (AMD EPYC).", "PBEsol single point, with a search for lower electronic states, in the DFT code, 11 runs (159 to 161 atoms): 24 to 36 s each on one H100.", "RPBE stresses of the perfect crystal, for its lattice, in the DFT code (1 atoms): 4 s on 16 vCPUs (AMD EPYC).", "RPBE single point, with a search for lower electronic states, in the DFT code, 11 runs (159 to 161 atoms): 25 to 39 s each on one H100.", "r²SCAN single point, with a search for lower electronic states, in the DFT code, 7 runs (127 to 160 atoms): 33 to 42 s each on one H200.", "r²SCAN relaxations of forms, paths and saddles in the DFT code, 8 runs (127 to 128 atoms): 226 to 912 s each on 8 vCPUs (AMD EPYC).", "PBEsol single point, with a search for lower electronic states, in the DFT code (128 atoms): 35 s on one H200.", "RPBE single point, with a search for lower electronic states, in the DFT code (128 atoms): 23 s on one H200.", "PBEsol single point, with a search for lower electronic states, in the DFT code, 4 runs (127 to 128 atoms): 105 to 200 s each on 16 vCPUs (AMD EPYC).", "RPBE single point, with a search for lower electronic states, in the DFT code, 4 runs (127 to 128 atoms): 136 to 144 s each on 16 vCPUs (AMD EPYC).", "r²SCAN single point, with a search for lower electronic states, in the DFT code (128 atoms): 265 s on 16 vCPUs (AMD EPYC)."]}